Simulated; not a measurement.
{"material": "P4₂/mnm RuO₂(101) on I-43m Li₃NbO₄(110)", "family": "metals on semiconductors and insulators", "design": {"substrate": "Li3NbO4", "film": "RuO2", "fit": 1}, "method": "One abrupt interface between two stoichiometric slabs in vacuum, at 0 K, with the film strained to the substrate. Indices are on the axes of each space group's standard setting. Each crystal was relaxed beforehand in r²SCAN+rVV10 in VASP. The learned potential PET-MAD ranked its faces and endings, and with D3 chose the arrangement, and but for magnetic metals and some other magnets set the film's thinning and inner displacements and each slab's far face, which DFT holds as they are. r²SCAN+rVV10 in our DFT code (PAW, 480 eV, dipole correction) relaxed up to 6 Å on each side of the interface, and the same atoms of each slab alone, for up to three pairs of endings. The values are those of the pair with the highest work of separation less the cost of its two cuts, which is the potential's less what the bare slabs gain in DFT. Band edges are those of the unstrained bulk crystals in HSE06, plus any spin–orbit shift from r²SCAN in VASP, lined up by the atoms' potentials in each slab's middle, and followed to the interface along any field there.", "check_against_measurements": {"summary": "The barriers were compared with published measurements on 249 pairs, whatever face was measured and with a pair's two barriers related by its measured gap, and were 0.45 eV off for electrons and 0.53 for holes (root mean square), with the largest misses on wide gaps. Their differences between two substrates under one metal beat predicting none, though for electrons only narrowly without the gaps of over 5 eV, but those between two metals on one substrate didn't: they were 0.44 eV off against 0.38, though 70% of those measured at 0.2 eV or more had the right sign. The works were compared with those of 62 pairs, mostly from liquid drops on ceramics or glass and then raised by 28% (the median by which the solid metals' calculated surface energies exceed their liquids' measured surface tensions), and were 0.76 J/m² too high on average, most of all on nitrides, SiC and diamond, and their differences were worse than predicting none (1.04 against 0.54 J/m²). The dipole is unchecked. Where two metals' barriers were calculated to differ by 0.65 eV or more, the measured difference was typically a third of that, so a ranking of metals is the calculation's, and may not hold in real contacts. The 25 electron barriers that were calculated at 0.6 eV or less, with 1.5 eV or more for holes, were 0.5 eV too low on average. About a fifth of the library was added after this comparison: most of its magnets, ordered alloys and semimetals, every crystal of over 24 atoms, and those with Pr, Nd or a noble gas. Eleven electron barriers with those metals, seven of them Cr's, were then 0.77 eV off, or 0.43 without Cr on BN, which was 2.2 eV too low. Three more were stopped unfinished.", "properties": {"electron barrier": {"bar": "missed, with an error in a change of substrate of 0.63 eV, against a bar of 0.40 and 1.31 for predicting no change", "least_change_taken_as_resolved": "0.65 eV"}, "hole barrier": {"bar": "missed, with an error in a change of substrate of 0.80 eV, against a bar of 0.40 and 1.71 for predicting no change", "least_change_taken_as_resolved": "0.8 eV"}}, "failed": {"a barrier's change between two metals on one substrate": "an error of 0.44 eV, against a bar of 0.40 and 0.38 for predicting no change", "work of separation": "an error in a change of 1.04 J/m², against a bar of 0.45 and 0.54 for predicting no change"}}, "known_limit": "Against measurements of liquid metals on crystals with a gap, this method's works of separation did worse than predicting no change. They are those of ideal, clean faces, and can be many times the measured ones, above all on diamond, SiC and nitrides.", "warnings": ["Only those faces of Li₃NbO₄ that have small cells were tried, so it may have one of lower energy.", "Nothing tests how far the two crystals would react in time, or whether this interface could be grown. Other faces, endings or oxygen contents can give very different values."], "caution": "Some of these results are doubtful; see the notes after them.", "substrate": {"formula": "Li3NbO4", "space_group": "I-43m", "lattice_lengths_A": [8.359, 8.359, 8.359], "face": "(110)", "cells_in_the_ending": 1, "outer_planes_before_relaxing": "Li₂O₂, Li₃NbO₃ at 1.4 Å, O at 1.5 Å, Li₂Nb₂O₄ at 2.9 Å (the cut goes through a plane of Li₄O₄, and leaves it partly filled, with Li₂O₂)", "on_the_relaxed_bare_face": "each element's outermost atom lies at a depth of 0.0 Å for O, 0.2 Å for Li and 1.0 Å for Nb", "hse06_gap_eV": 5.48, "r2scan_rvv10_gap_without_spin_orbit_coupling_eV": 4.44, "spin_orbit_coupling_included": true, "bare_ionisation_energy_eV": 7.25, "bare_electron_affinity_eV": 1.77}, "film": {"formula": "RuO2", "space_group": "P4_2/mnm", "lattice_lengths_A": [4.469, 4.469, 3.11], "face": "(101)", "cells_in_the_ending": 1, "outer_planes_before_relaxing": "O₂, Ru₂ at 0.8 Å, O₂ at 1.6 Å, O₂ at 2.6 Å", "on_the_relaxed_bare_face": "each element's outermost atom lies at a depth of 0.0 Å for O and 0.7 Å for Ru", "note": "The lattice lengths are the unstrained crystal's, and the bare levels the strained film's.", "bare_work_function_eV": 5.32}, "fit": "4 cells of RuO₂(101) on 2 of Li₃NbO₄(110), with [11-1] along [1-1-1], in 98.8 Å² and 312 atoms; the film is strained by +3.3% and −1.7% in the plane and −0.6% along its normal", "values": {"electron_barrier_eV": 2.96, "hole_barrier_eV": 2.53, "work_of_separation_J_per_m2": 0.79, "shortest_distance_across_A": 1.96, "interface_dipole_eV": 0.6}, "standard_errors": {"work_of_separation_J_per_m2": 0.05, "electron_barrier_eV": 0.14, "hole_barrier_eV": 0.14, "interface_dipole_eV": 0.15, "shortest_distance_across_A": 0.04}, "definitions": {"electron_barrier_eV": "The substrate's conduction edge less the Fermi level.", "hole_barrier_eV": "The Fermi level less the substrate's valence edge.", "work_of_separation_J_per_m2": "The energy to part the interface into two relaxed slabs, with the film still strained.", "shortest_distance_across_A": "The shortest distance between an atom of the substrate and one of the film.", "interface_dipole_eV": "How far joining raises the film's levels against the substrate's, from where a common vacuum level puts them.", "standard_errors": "Rough allowances for tied endings, a field in a slab, charge in r²SCAN's bands or a semimetal's gap on the k-mesh. They aren't statistical, and leave out the method's own error."}, "search": ["the learned potential PET-MAD, with D3's dispersion, relaxed 32 placings of 2 pairs of endings, and has a work of separation of 0.86 J/m² for this one", "Li₃NbO₄ ends, before relaxing and in one cell of its face, in Li₂O₂, Li₃NbO₃ at 1.4 Å, O at 1.5 Å, Li₂Nb₂O₄ at 2.9 Å (the cut goes through a plane of Li₄O₄, and leaves it partly filled, with Li₂O₂)", "RuO₂ ends, before relaxing and in one cell of its face, in O₂, Ru₂ at 0.8 Å, O₂ at 1.6 Å, O₂ at 2.6 Å"], "other_endings": ["in the same DFT with Li₃NbO₄ ending in Li₂O₂, Li₃NbO₃ at 1.5 Å, O at 1.7 Å (the cut goes through a plane of Li₄O₄, and leaves it partly filled, with Li₂O₂), which ranks 0.01 J/m² behind: electron barrier 3.23 eV, hole barrier 2.25 eV, dipole +0.30 eV and work of separation 0.89 J/m², with a bare ionisation energy of 7.27 eV for Li₃NbO₄ and O–Li nearest across (its joined cell's furthest atom, of O, moved 1.63 Å; less sure, for a rearranged joined cell)", "another pair of endings ties with the first, in this ranking or in the potential's alone, so its values could have come first"], "bonding": "shortest distance across 1.96 Å (O–Li, the film's atom first); contacts within 1.17 times their covalent radii and 0.7 Å of both atoms' shortest: O–Li 6.1 per nm² at 1.96–2.25 Å, Ru–O 3.0 per nm² at 1.99–2.16 Å, O–Nb 1.0 per nm² at 2.47 Å, Ru–Li 1.0 per nm² at 2.72 Å", "structure": {"cell_A": [[7.239, 0.0, 0.0], [2.413, 13.651, 0.0], [0.0, 0.0, 44.8]], "symbols": "O O Li Li Nb Li Li O Li O O O Li Li Nb Nb O O O O O O O Li O Li Li Nb Li Li O O O O Li Li Nb Li Li O Li O O O Li Li Nb Nb O O O O O O O Li O Li Li Nb Li Li O O O O Li Li Nb Li Li O Li O O O Li Li Nb Nb O O O O O O O Li O Li Li Nb Li Li O O O O Li Li Nb Li Li O Li O O O Li Li Nb Nb O O O O O O O Li O Li Li Nb Li Li O O O O Li Li Nb Li Li O Li O O O Li Li Nb Nb O O O O O O O Li O Li Li Nb Li Li O O O O Li Li Nb Li Li O Li O O O Li Li Nb Nb O O O O O O O Li O Li Li Nb Li Li O O O O Ru Ru O O O O Ru Ru O O O O Ru Ru O O O O Ru Ru O O O O Ru Ru O O O O Ru Ru O O O O Ru Ru O O O O Ru Ru O O O O Ru Ru O O O O Ru Ru O O O O Ru Ru O O O O Ru Ru O O O O Ru Ru O O O O Ru Ru O O O O Ru Ru O O O O Ru Ru O O O O Ru Ru O O O O Ru Ru O O O O Ru Ru O O O O Ru Ru O O", "substrate_atoms": 192, "positions_from_the_learned_potential_A": [[2.94, 6.77, 7.22], [5.41, 5.03, 7.22], [4.5, 3.43, 7.43], [1.74, 5.38, 7.43], [4.22, 5.96, 8.23], [4.36, 0.78, 8.69], [6.53, 4.37, 8.69], [3.06, 4.31, 8.45], [1.96, 2.77, 8.89], [5.42, 2.51, 8.72], [7.8, 5.94, 8.73], [0.56, 0.78, 8.75], [1.8, 5.01, 10.08], [4.12, 3.37, 10.07], [4.45, 13.64, 10.07], [6.55, 1.91, 10.07], [5.59, 0.0, 10.06], [5.38, 5.27, 10.06], [7.8, 3.34, 10.03], [2.96, 1.64, 10.03], [0.55, 0.78, 11.43], [7.77, 6.02, 11.51], [5.5, 2.5, 11.51], [1.9, 2.68, 11.52], [3.07, 4.34, 11.5], [6.72, 4.25, 11.7], [4.18, 0.93, 11.7], [4.15, 5.87, 11.72], [1.68, 5.17, 12.93], [4.31, 3.31, 12.93], [5.39, 5.16, 12.94], [3.07, 6.81, 12.94], [0.66, 3.39, 13.09], [2.98, 1.75, 13.09], [6.73, 6.72, 13.1], [6.51, 1.76, 13.1], [1.73, 2.45, 14.3], [6.58, 4.34, 14.36], [4.31, 0.83, 14.36], [0.66, 0.93, 14.51], [4.31, 6.1, 14.54], [7.9, 5.92, 14.55], [5.36, 2.59, 14.55], [2.96, 4.19, 14.62], [6.58, 1.55, 15.97], [6.51, 6.72, 15.97], [4.45, 3.41, 15.97], [1.73, 5.34, 15.97], [0.76, 3.41, 15.97], [2.96, 1.86, 15.97], [2.98, 6.74, 15.97], [5.36, 5.06, 15.97], [2.96, 4.19, 17.32], [5.36, 2.59, 17.39], [7.9, 5.92, 17.39], [4.31, 6.1, 17.4], [0.66, 0.93, 17.43], [4.31, 0.83, 17.58], [6.58, 4.34, 17.58], [1.73, 2.45, 17.64], [6.51, 1.76, 18.84], [6.73, 6.72, 18.84], [2.98, 1.75, 18.85], [0.66, 3.39, 18.85], [3.07, 6.81, 19.0], [5.39, 5.16, 19.0], [4.31, 3.31, 19.01], [1.68, 5.17, 19.01], [4.15, 5.88, 20.24], [4.2, 0.94, 20.22], [6.74, 4.24, 20.22], [3.08, 4.35, 20.46], [1.92, 2.72, 20.44], [5.53, 2.51, 20.42], [7.74, 6.0, 20.46], [0.55, 0.81, 20.48], [1.84, 5.07, 21.92], [4.17, 3.41, 21.89], [6.83, 6.78, 21.92], [6.6, 1.92, 21.86], [8.02, 13.64, 21.87], [5.33, 5.27, 22.02], [7.81, 3.37, 21.95], [2.97, 1.71, 21.9], [0.57, 0.78, 23.15], [7.8, 5.98, 23.27], [5.4, 2.47, 23.18], [1.96, 2.79, 23.14], [3.08, 4.44, 23.5], [6.61, 4.35, 23.34], [4.37, 0.8, 23.19], [4.2, 5.94, 23.87], [1.58, 5.49, 24.76], [4.67, 3.16, 24.69], [5.49, 4.92, 24.85], [2.89, 7.17, 24.61], [7.77, 13.59, 7.22], [2.99, 11.85, 7.22], [2.09, 10.25, 7.43], [6.56, 12.21, 7.43], [9.05, 12.79, 8.23], [1.95, 7.61, 8.69], [4.12, 11.19, 8.69], [7.88, 11.14, 8.45], [6.79, 9.6, 8.89], [3.0, 9.33, 8.72], [5.39, 12.76, 8.73], [5.38, 7.61, 8.75], [6.63, 11.83, 10.08], [8.95, 10.19, 10.07], [6.86, 6.81, 10.07], [4.14, 8.74, 10.07], [3.18, 6.83, 10.06], [2.97, 12.1, 10.06], [5.39, 10.16, 10.03], [7.79, 8.47, 10.03], [5.38, 7.6, 11.43], [5.35, 12.85, 11.51], [3.09, 9.33, 11.51], [6.72, 9.51, 11.52], [7.9, 11.17, 11.5], [4.31, 11.08, 11.7], [1.76, 7.76, 11.7], [8.98, 12.69, 11.72], [6.51, 12.0, 12.93], [1.9, 10.13, 12.93], [2.98, 11.99, 12.94], [7.9, 13.63, 12.94], [5.48, 10.22, 13.09], [7.81, 8.58, 13.09], [4.31, 13.54, 13.1], [4.09, 8.58, 13.1], [6.56, 9.28, 14.3], [4.17, 11.17, 14.36], [1.9, 7.66, 14.36], [5.48, 7.75, 14.51], [9.14, 12.93, 14.54], [5.48, 12.74, 14.55], [2.95, 9.42, 14.55], [7.79, 11.02, 14.62], [4.17, 8.37, 15.97], [4.09, 13.55, 15.97], [2.04, 10.24, 15.97], [6.56, 12.16, 15.97], [5.59, 10.24, 15.97], [7.79, 8.68, 15.97], [7.81, 13.56, 15.97], [2.95, 11.88, 15.97], [7.79, 11.02, 17.32], [2.95, 9.42, 17.39], [5.48, 12.74, 17.39], [9.14, 12.93, 17.4], [5.48, 7.75, 17.43], [1.9, 7.66, 17.58], [4.17, 11.17, 17.58], [6.56, 9.28, 17.64], [4.09, 8.58, 18.84], [4.31, 13.54, 18.84], [7.81, 8.58, 18.85], [5.48, 10.22, 18.85], [7.9, 13.63, 19.0], [2.98, 11.99, 19.0], [1.9, 10.13, 19.01], [6.51, 12.0, 19.01], [8.98, 12.68, 20.21], [1.73, 7.74, 20.24], [4.3, 11.09, 20.25], [7.9, 11.16, 20.4], [6.71, 9.51, 20.46], [3.09, 9.3, 20.41], [5.36, 12.88, 20.41], [5.38, 7.56, 20.52], [6.63, 11.8, 21.91], [8.91, 10.11, 21.81], [2.06, 0.05, 21.85], [4.13, 8.71, 21.88], [3.17, 6.81, 21.91], [3.02, 12.12, 21.77], [5.41, 10.13, 21.92], [7.75, 8.45, 21.92], [5.35, 7.57, 23.22], [5.46, 12.86, 23.18], [2.98, 9.36, 23.14], [6.74, 9.52, 23.21], [7.94, 11.1, 23.31], [4.27, 11.2, 23.07], [1.87, 7.68, 23.16], [9.03, 12.65, 23.54], [5.94, 12.92, 25.0], [2.03, 10.18, 24.49], [3.13, 11.8, 24.34], [7.93, 13.5, 24.83], [7.09, 6.1, 37.52], [4.73, 4.68, 37.58], [5.35, 6.27, 36.84], [4.56, 3.01, 36.83], [6.55, 3.28, 36.15], [1.74, 4.64, 36.09], [4.25, 3.68, 35.06], [5.98, 5.8, 35.1], [2.45, 4.06, 34.34], [6.1, 4.02, 34.37], [7.91, 4.41, 33.6], [6.2, 2.28, 33.57], [5.69, 4.75, 32.55], [3.16, 3.49, 32.58], [3.88, 5.15, 31.81], [7.5, 5.15, 31.82], [5.11, 2.11, 31.07], [7.6, 3.39, 31.06], [7.11, 5.89, 30.03], [4.6, 4.59, 30.06], [5.32, 6.24, 29.3], [4.69, 2.84, 29.27], [6.52, 3.22, 28.51], [1.76, 4.49, 28.56], [4.23, 3.59, 27.53], [6.07, 5.68, 27.56], [6.68, 7.45, 26.78], [6.17, 3.98, 26.72], [7.96, 4.22, 26.02], [5.91, 2.27, 26.04], [2.87, 2.69, 37.52], [0.51, 1.27, 37.58], [1.12, 2.86, 36.84], [2.75, 13.25, 36.83], [4.74, 13.52, 36.15], [4.75, 1.23, 36.09], [7.26, 0.27, 35.06], [1.76, 2.39, 35.1], [5.46, 0.65, 34.34], [1.88, 0.61, 34.37], [3.69, 1.0, 33.6], [4.39, 12.52, 33.57], [1.46, 1.34, 32.55], [6.18, 0.08, 32.58], [6.9, 1.74, 31.81], [3.28, 1.74, 31.82], [3.29, 12.37, 31.06], [5.83, 13.63, 31.06], [2.86, 2.48, 30.03], [0.33, 1.19, 30.05], [1.05, 2.84, 29.31], [2.86, 13.1, 29.26], [4.72, 13.49, 28.64], [4.81, 1.09, 28.49], [7.17, 0.16, 27.42], [1.71, 2.24, 27.58], [2.43, 3.92, 26.87], [1.87, 0.46, 26.91], [3.51, 0.94, 26.04], [4.49, 12.4, 26.23], [8.3, 12.92, 37.52], [5.94, 11.5, 37.58], [6.55, 13.09, 36.84], [5.76, 9.83, 36.83], [7.76, 10.11, 36.15], [2.94, 11.47, 36.09], [5.45, 10.51, 35.06], [7.19, 12.62, 35.1], [3.65, 10.88, 34.34], [7.31, 10.85, 34.37], [9.12, 11.24, 33.6], [7.41, 9.11, 33.57], [6.89, 11.58, 32.55], [4.37, 10.32, 32.58], [5.09, 11.98, 31.81], [8.71, 11.98, 31.82], [6.32, 8.93, 31.09], [8.84, 10.21, 31.04], [8.3, 12.7, 30.01], [5.8, 11.42, 30.06], [6.53, 13.07, 29.28], [5.92, 9.66, 29.3], [7.76, 10.01, 28.59], [3.05, 11.3, 28.58], [5.51, 10.36, 27.5], [7.18, 12.52, 27.48], [5.37, 0.6, 26.68], [7.43, 10.69, 26.84], [9.17, 10.96, 26.26], [7.33, 9.03, 25.95], [4.07, 9.51, 37.52], [1.72, 8.09, 37.58], [2.33, 9.68, 36.84], [1.54, 6.42, 36.83], [3.54, 6.69, 36.15], [5.96, 8.05, 36.09], [8.47, 7.09, 35.06], [2.96, 9.21, 35.1], [6.67, 7.47, 34.34], [3.09, 7.44, 34.37], [4.9, 7.82, 33.6], [3.18, 5.7, 33.57], [2.67, 8.17, 32.55], [7.38, 6.91, 32.58], [8.11, 8.56, 31.81], [4.49, 8.56, 31.82], [2.1, 5.52, 31.06], [4.6, 6.8, 31.05], [4.1, 9.28, 30.03], [1.58, 8.0, 30.06], [2.33, 9.62, 29.28], [1.69, 6.27, 29.25], [3.53, 6.63, 28.54], [6.06, 7.9, 28.54], [1.27, 6.98, 27.41], [3.06, 9.02, 27.51], [3.72, 10.81, 26.86], [3.22, 7.24, 26.69], [4.97, 7.58, 26.11], [3.16, 5.43, 26.08]], "relaxed_positions_A": [[2.94, 6.77, 7.22], [5.41, 5.03, 7.22], [4.5, 3.43, 7.43], [1.74, 5.38, 7.43], [4.22, 5.96, 8.23], [4.36, 0.78, 8.69], [6.53, 4.37, 8.69], [3.06, 4.31, 8.45], [1.96, 2.77, 8.89], [5.42, 2.51, 8.72], [7.8, 5.94, 8.73], [0.56, 0.78, 8.75], [1.8, 5.01, 10.08], [4.12, 3.37, 10.07], [4.45, 13.64, 10.07], [6.55, 1.91, 10.07], [5.59, 0.0, 10.06], [5.38, 5.27, 10.06], [7.8, 3.34, 10.03], [2.96, 1.64, 10.03], [0.55, 0.78, 11.43], [7.77, 6.02, 11.51], [5.5, 2.5, 11.51], [1.9, 2.68, 11.52], [3.07, 4.34, 11.5], [6.72, 4.25, 11.7], [4.18, 0.93, 11.7], [4.15, 5.87, 11.72], [1.68, 5.17, 12.93], [4.31, 3.31, 12.93], [5.39, 5.16, 12.94], [3.07, 6.81, 12.94], [0.66, 3.39, 13.09], [2.98, 1.75, 13.09], [6.73, 6.72, 13.1], [6.51, 1.76, 13.1], [1.73, 2.45, 14.3], [6.58, 4.34, 14.36], [4.31, 0.83, 14.36], [0.66, 0.93, 14.51], [4.31, 6.1, 14.54], [7.9, 5.92, 14.55], [5.36, 2.59, 14.55], [2.96, 4.19, 14.62], [6.58, 1.55, 15.97], [6.51, 6.72, 15.97], [4.45, 3.41, 15.97], [1.73, 5.34, 15.97], [0.76, 3.41, 15.97], [2.96, 1.86, 15.97], [2.98, 6.74, 15.97], [5.36, 5.06, 15.97], [2.96, 4.19, 17.32], [5.36, 2.59, 17.39], [7.9, 5.92, 17.39], [4.31, 6.1, 17.4], [0.66, 0.93, 17.43], [4.31, 0.83, 17.58], [6.58, 4.34, 17.58], [1.73, 2.45, 17.64], [6.51, 1.76, 18.84], [6.73, 6.72, 18.84], [2.98, 1.75, 18.85], [0.66, 3.39, 18.85], [3.07, 6.81, 19.0], [5.39, 5.16, 19.0], [4.31, 3.31, 19.01], [1.68, 5.17, 19.01], [4.14, 5.87, 20.23], [4.19, 0.95, 20.23], [6.74, 4.22, 20.23], [3.08, 4.34, 20.46], [1.92, 2.72, 20.45], [5.54, 2.5, 20.46], [7.74, 5.99, 20.46], [0.56, 0.81, 20.51], [1.85, 5.08, 21.93], [4.2, 3.41, 21.89], [6.82, 6.77, 21.9], [6.6, 1.9, 21.91], [8.03, 13.61, 21.91], [5.33, 5.26, 22.02], [7.82, 3.34, 21.98], [2.97, 1.7, 21.92], [0.58, 0.74, 23.19], [7.8, 5.97, 23.26], [5.41, 2.45, 23.23], [1.98, 2.81, 23.16], [3.11, 4.44, 23.55], [6.62, 4.34, 23.35], [4.37, 0.79, 23.22], [4.2, 5.98, 23.91], [1.56, 5.56, 24.77], [4.56, 3.23, 24.64], [5.5, 4.94, 24.87], [2.86, 7.2, 24.6], [7.77, 13.59, 7.22], [2.99, 11.85, 7.22], [2.09, 10.25, 7.43], [6.56, 12.21, 7.43], [9.05, 12.79, 8.23], [1.95, 7.61, 8.69], [4.12, 11.19, 8.69], [7.88, 11.14, 8.45], [6.79, 9.6, 8.89], [3.0, 9.33, 8.72], [5.39, 12.76, 8.73], [5.38, 7.61, 8.75], [6.63, 11.83, 10.08], [8.95, 10.19, 10.07], [6.86, 6.81, 10.07], [4.14, 8.74, 10.07], [3.18, 6.83, 10.06], [2.97, 12.1, 10.06], [5.39, 10.16, 10.03], [7.79, 8.47, 10.03], [5.38, 7.6, 11.43], [5.35, 12.85, 11.51], [3.09, 9.33, 11.51], [6.72, 9.51, 11.52], [7.9, 11.17, 11.5], [4.31, 11.08, 11.7], [1.76, 7.76, 11.7], [8.98, 12.69, 11.72], [6.51, 12.0, 12.93], [1.9, 10.13, 12.93], [2.98, 11.99, 12.94], [7.9, 13.63, 12.94], [5.48, 10.22, 13.09], [7.81, 8.58, 13.09], [4.31, 13.54, 13.1], [4.09, 8.58, 13.1], [6.56, 9.28, 14.3], [4.17, 11.17, 14.36], [1.9, 7.66, 14.36], [5.48, 7.75, 14.51], [9.14, 12.93, 14.54], [5.48, 12.74, 14.55], [2.95, 9.42, 14.55], [7.79, 11.02, 14.62], [4.17, 8.37, 15.97], [4.09, 13.55, 15.97], [2.04, 10.24, 15.97], [6.56, 12.16, 15.97], [5.59, 10.24, 15.97], [7.79, 8.68, 15.97], [7.81, 13.56, 15.97], [2.95, 11.88, 15.97], [7.79, 11.02, 17.32], [2.95, 9.42, 17.39], [5.48, 12.74, 17.39], [9.14, 12.93, 17.4], [5.48, 7.75, 17.43], [1.9, 7.66, 17.58], [4.17, 11.17, 17.58], [6.56, 9.28, 17.64], [4.09, 8.58, 18.84], [4.31, 13.54, 18.84], [7.81, 8.58, 18.85], [5.48, 10.22, 18.85], [7.9, 13.63, 19.0], [2.98, 11.99, 19.0], [1.9, 10.13, 19.01], [6.51, 12.0, 19.01], [8.98, 12.69, 20.21], [1.72, 7.74, 20.24], [4.31, 11.08, 20.25], [7.9, 11.16, 20.41], [6.71, 9.51, 20.45], [3.09, 9.29, 20.4], [5.37, 12.88, 20.42], [5.38, 7.56, 20.52], [6.64, 11.81, 21.91], [8.92, 10.1, 21.8], [2.06, 0.04, 21.87], [4.13, 8.7, 21.86], [3.17, 6.8, 21.91], [3.03, 12.1, 21.79], [5.41, 10.12, 21.91], [7.73, 8.44, 21.91], [5.35, 7.56, 23.24], [5.47, 12.85, 23.2], [2.97, 9.34, 23.11], [6.74, 9.52, 23.2], [7.94, 11.08, 23.32], [4.3, 11.17, 23.06], [1.86, 7.67, 23.12], [9.07, 12.6, 23.55], [5.96, 12.88, 25.0], [2.01, 10.09, 24.51], [3.15, 11.68, 24.34], [7.98, 13.44, 24.88], [7.05, 6.12, 37.51], [4.69, 4.7, 37.57], [5.31, 6.29, 36.83], [4.52, 3.03, 36.82], [6.51, 3.3, 36.14], [1.7, 4.66, 36.08], [4.21, 3.7, 35.05], [5.94, 5.82, 35.08], [2.41, 4.08, 34.32], [6.06, 4.04, 34.35], [7.87, 4.43, 33.59], [6.16, 2.31, 33.56], [5.65, 4.77, 32.54], [3.12, 3.51, 32.56], [3.84, 5.17, 31.8], [7.46, 5.17, 31.8], [5.08, 2.13, 31.06], [7.57, 3.42, 31.05], [7.07, 5.91, 30.01], [4.56, 4.61, 30.05], [5.29, 6.26, 29.27], [4.67, 2.87, 29.24], [6.52, 3.24, 28.51], [1.75, 4.52, 28.55], [4.23, 3.62, 27.5], [6.03, 5.68, 27.56], [6.66, 7.49, 26.76], [6.16, 4.01, 26.7], [7.98, 4.27, 25.99], [5.98, 2.28, 26.11], [2.82, 2.71, 37.51], [0.47, 1.29, 37.57], [1.08, 2.88, 36.83], [2.71, 13.27, 36.82], [4.7, 13.54, 36.14], [4.71, 1.25, 36.08], [7.22, 0.29, 35.05], [1.72, 2.41, 35.08], [5.42, 0.67, 34.32], [1.84, 0.63, 34.35], [3.65, 1.02, 33.59], [4.35, 12.54, 33.56], [1.42, 1.36, 32.54], [6.14, 0.1, 32.56], [6.86, 1.76, 31.8], [3.24, 1.76, 31.8], [3.27, 12.37, 31.08], [5.78, 13.66, 31.04], [2.83, 2.5, 30.01], [0.3, 1.2, 30.04], [1.03, 2.86, 29.3], [2.82, 13.11, 29.26], [4.66, 13.51, 28.6], [4.77, 1.11, 28.49], [7.23, 0.19, 27.45], [1.7, 2.3, 27.55], [2.42, 3.97, 26.85], [1.88, 0.55, 26.83], [3.57, 0.98, 26.03], [4.44, 12.48, 26.18], [8.25, 12.95, 37.51], [5.9, 11.52, 37.57], [6.51, 13.12, 36.83], [5.72, 9.85, 36.82], [7.72, 10.13, 36.14], [2.9, 11.49, 36.08], [5.41, 10.53, 35.05], [7.15, 12.64, 35.08], [3.61, 10.91, 34.32], [7.27, 10.87, 34.35], [9.08, 11.26, 33.59], [7.37, 9.13, 33.56], [6.85, 11.6, 32.54], [4.33, 10.34, 32.56], [5.05, 12.0, 31.8], [8.67, 12.0, 31.8], [6.29, 8.95, 31.08], [8.81, 10.24, 31.04], [8.23, 12.72, 29.99], [5.75, 11.44, 30.04], [6.47, 13.1, 29.26], [5.88, 9.69, 29.27], [7.72, 10.03, 28.59], [3.02, 11.32, 28.57], [5.46, 10.41, 27.47], [7.15, 12.58, 27.45], [5.39, 0.63, 26.67], [7.41, 10.72, 26.84], [9.13, 11.04, 26.27], [7.3, 9.06, 25.94], [4.03, 9.53, 37.51], [1.68, 8.11, 37.57], [2.29, 9.7, 36.83], [1.5, 6.44, 36.82], [3.5, 6.71, 36.14], [5.92, 8.08, 36.08], [8.43, 7.11, 35.05], [2.92, 9.23, 35.08], [6.63, 7.49, 34.32], [3.05, 7.46, 34.35], [4.86, 7.85, 33.59], [3.14, 5.72, 33.56], [2.63, 8.19, 32.54], [7.34, 6.93, 32.56], [8.07, 8.58, 31.8], [4.45, 8.58, 31.8], [2.07, 5.54, 31.06], [4.57, 6.83, 31.03], [4.06, 9.3, 30.0], [1.54, 8.02, 30.04], [2.3, 9.65, 29.27], [1.66, 6.29, 29.25], [3.5, 6.66, 28.54], [6.01, 7.93, 28.53], [1.24, 7.02, 27.4], [3.02, 9.09, 27.49], [3.67, 10.89, 26.82], [3.18, 7.28, 26.71], [4.95, 7.56, 26.12], [3.17, 5.5, 26.1]], "largest_force_eV_per_A": 0.029}, "notes_on_the_results": {"warnings": ["Li₃NbO₄'s bare levels, and so the dipole, are those of its partly filled plane, and may be far from a real surface's. So may the line-up, where the crystals hardly bond."]}, "run_times": ["structure search with the learned potential PET-MAD and D3 (312 atoms): 1,066 s on 16 vCPUs (AMD EPYC).", "r²SCAN+rVV10 potentials and edges of a bulk crystal in our DFT code (32 atoms): 9 s on 16 vCPUs (AMD EPYC).", "HSE06 band edges of a bulk crystal in our DFT code (32 atoms): 17 s on 60 vCPUs (AMD EPYC).", "r²SCAN+rVV10 relaxation of a slab in our DFT code, 5 runs (120 to 312 atoms): 143 to 2,257 s each on 16 vCPUs (AMD EPYC, Intel Xeon).", "r²SCAN+rVV10 single point of a slab in our DFT code, 5 runs (120 to 312 atoms): 69 to 492 s each on 16 vCPUs (AMD EPYC)."]}